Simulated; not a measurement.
{"property": "segregation of a dopant, solute or vacancy to a planar fault", "host": "NiAl", "host_structure": "B2", "fault": "antiphase boundary on (1 1 2), with a shift of 1/2[1 1 -1]", "guest": "Cu on a site of Ni", "series": ["Guests on sites of Ni at the antiphase boundary on (1 1 2), with a shift of 1/2[1 1 -1] in B2 NiAl"], "definition": "A segregation energy is that of the cell with the guest at a site, less that with it at the reference, 12.3 Å from the fault's middle. A negative one means that the fault binds the guest.", "method": "r²SCAN, with plane waves and PAW, in a fixed periodic cell of 168 sites, in which the faults lie 25 Å apart and the guest 8.1 Å from its images. The learned potential PET-MAD, which knows no charge, relaxed 15 starts, with the guest or its neighbours pushed off each site. r²SCAN relaxed every atom, from each ideal site, keeping each start's symmetry. The plane waves faded out smoothly about a cutoff of 480 eV, with Gaussian smearing of 0.2 eV, and energies are taken to zero width. It was relaxed on 3×3×1 k-points, and its energy is on 9×7×2. The DFT code's search for lower electronic states ran on each final structure, on the coarser mesh, and included magnetic ones. PBEsol and RPBE repeated the main sites as single points on r²SCAN's structures, at 360 and 360 eV. The structures were scaled by 0.999 for PBEsol and 1.018 for RPBE, which brings the pure host to that functional's own volume. There is no spin–orbit coupling, and no vibration or temperature. Neighbours are listed out to 3.03 Å, or to 1.22 times the nearest one's distance if that is more.", "known_errors": "These segregation energies haven't been checked against measurements. Wider or longer cells, or denser k-meshes, moved the energies of ten substitutional solutes in nonmagnetic elemental metals by 0.005 eV (5%) on average, and at most by 0.02. Larger cells weren't tried in compounds. A search with three times the starts and no symmetry changed one of 13 cases drawn at random, none of them an interstitial, by over 0.01 eV. That was Ni in TiN, by 0.06, which can leave its site in several directions. A metal's expansion is an estimate, corrected by the finer mesh's stress and a guessed stiffness, and can differ by 0.05 Å from its relaxed structure's.", "segregation_energy_on_the_site_nearest_the_fault's_middle_eV": {"r2SCAN": -0.284, "PBEsol": -0.274, "RPBE": -0.257}, "agreement": "The methods agree on the sign. They span 0.027, or 10% of their mean size.", "sites": [{"height_ang": -0.52, "segregation_energy_eV": {"r2SCAN": -0.284, "PBEsol": -0.274, "RPBE": -0.257}, "r2SCAN": {"without_the_guest": {"neighbours_ang": "2 Al at 2.458, 1 Al at 2.471, 1 Al at 2.496, 1 Ni at 2.552, 1 Al at 2.602, 2 Ni at 2.605, 2 Al at 2.738, 1 Ni at 2.805, 1 Al at 2.982", "bader_charge_e": -1.52}, "neighbours_ang": "1 Ni at 2.490, 1 Al at 2.502, 2 Al at 2.525, 1 Al at 2.543, 2 Ni at 2.554, 1 Al at 2.666, 2 Al at 2.790, 1 Ni at 2.852, 1 Al at 2.922", "move_off_the_site_ang": 0.07, "bader_charge_e": -0.98, "segregation_on_the_coarser_mesh_eV": -0.287}}, {"height_ang": -1.81, "segregation_energy_eV": {"r2SCAN": -0.101, "PBEsol": -0.103, "RPBE": -0.101}, "r2SCAN": {"without_the_guest": {"neighbours_ang": "3 Al at 2.423, 1 Al at 2.448, 2 Al at 2.476, 1 Al at 2.513, 1 Ni at 2.552, 2 Ni at 2.800, 1 Ni at 2.851", "bader_charge_e": -1.92}, "neighbours_ang": "2 Al at 2.459, 1 Al at 2.477, 1 Al at 2.486, 1 Ni at 2.501, 2 Al at 2.517, 1 Al at 2.557, 2 Ni at 2.812, 1 Ni at 2.882, 2 Ni at 3.018", "move_off_the_site_ang": 0.05, "bader_charge_e": -1.39, "segregation_on_the_coarser_mesh_eV": -0.108}}, {"height_ang": -2.9, "segregation_energy_eV": {"r2SCAN": 0.015}, "r2SCAN": {"without_the_guest": {"neighbours_ang": "1 Al at 2.462, 1 Al at 2.468, 2 Al at 2.483, 3 Al at 2.491, 1 Al at 2.513, 2 Ni at 2.800, 1 Ni at 2.805, 1 Ni at 2.880, 2 Ni at 2.900", "bader_charge_e": -1.84}, "neighbours_ang": "1 Al at 2.486, 1 Al at 2.498, 3 Al at 2.512, 2 Al at 2.530, 1 Al at 2.563, 1 Ni at 2.778, 2 Ni at 2.784, 3 Ni at 2.920", "move_off_the_site_ang": 0.03, "bader_charge_e": -1.36, "segregation_on_the_coarser_mesh_eV": 0.016}}, {"height_ang": -11.11, "segregation_energy_eV": {"r2SCAN": -0.009}, "r2SCAN": {"without_the_guest": {"neighbours_ang": "6 Al at 2.479, 2 Al at 2.482, 5 Ni at 2.864, 1 Ni at 2.869", "bader_charge_e": -1.94}, "neighbours_ang": "5 Al at 2.509, 3 Al at 2.514, 5 Ni at 2.865, 1 Ni at 2.876", "move_off_the_site_ang": 0.0, "bader_charge_e": -1.46, "segregation_on_the_coarser_mesh_eV": -0.012}}, {"height_ang": -12.29, "role": "the reference", "stands_at_eV": 0.0, "r2SCAN": {"without_the_guest": {"neighbours_ang": "8 Al at 2.480, 6 Ni at 2.864", "bader_charge_e": -1.94}, "neighbours_ang": "2 Al at 2.507, 6 Al at 2.512, 6 Ni at 2.867", "move_off_the_site_ang": 0.0, "bader_charge_e": -1.46}}], "relaxation_volume_at_the_reference_from_the_cell's_pressure_r2SCAN_ang3": 2.0, "clean_fault_r2SCAN": {"energy_mJ_per_m2": 826, "expansion_along_the_normal_ang": 0.14, "volume_for_each_site_ang3": 11.81}, "perfect_crystal_r2SCAN": {"space_group": "Pm-3m (221)", "unstrained_cell_to_which_the_indices_refer": {"a_ang": 2.864, "b_ang": 2.864, "c_ang": 2.864, "alpha": 90.0, "beta": 90.0, "gamma": 90.0}, "bulk_modulus_at_fixed_shape_and_sites_GPa": 176}, "structures_r2SCAN": {"about": "The atoms are those nearest the guest, in Å from it, with z along the fault's normal.", "cell_ang": [[8.1, 0.0, 0.0], [0.0, 9.921, 0.0], [-2.025, -2.5, 24.695]], "at_a_height_of_-0.52_ang": ["Cu 0.000 0.000 0.000", "Ni 0.000 -0.770 2.368", "Al 0.000 2.495 -0.185", "Al 2.051 -0.631 -1.331", "Al -2.050 -0.631 -1.332", "Al 0.000 -2.538 -0.162", "Ni 2.028 1.094 1.100", "Ni -2.028 1.095 1.102", "Al 0.000 0.952 -2.490", "Al 2.067 -1.409 1.237", "Al -2.067 -1.408 1.236", "Ni 0.000 -1.521 -2.413", "Al 0.000 1.703 2.374", "Ni 2.019 1.825 -1.359", "Ni -2.019 1.824 -1.359", "Ni 2.015 -3.128 -1.349", "Ni -2.015 -3.129 -1.349", "Al 0.000 -3.269 2.375", "Al 2.016 0.131 3.510", "Al -2.017 0.131 3.510", "Ni 4.051 -0.085 -0.040", "Ni 2.022 0.142 -3.653", "Ni -2.020 0.142 -3.653", "Ni 0.000 3.434 -2.444", "Al 2.036 3.569 1.224", "Al -2.036 3.570 1.224", "Ni -2.028 -3.866 1.108", "Ni 2.028 -3.866 1.108"], "at_the_reference": ["Cu 0.000 0.000 0.000", "Al 0.000 -2.507 -0.001", "Al 0.000 2.507 0.001", "Al -2.050 -0.839 -1.184", "Al -2.050 0.839 1.184", "Al 2.050 -0.839 -1.184", "Al 2.050 0.839 1.184", "Al 0.000 0.836 -2.370", "Al 0.000 -0.836 2.370", "Ni -2.028 -1.650 1.174", "Ni -2.028 1.650 -1.174", "Ni 2.028 -1.650 1.174", "Ni 2.028 1.650 -1.174", "Ni 0.000 -1.654 -2.344", "Ni 0.000 1.654 2.344", "Ni 0.000 3.305 -2.340", "Ni 0.000 -3.305 2.340", "Ni 4.050 0.000 0.000", "Ni -2.024 -3.310 -1.175", "Ni -2.025 3.310 1.175", "Ni 2.025 -3.310 -1.175", "Ni 2.024 3.310 1.175", "Ni -2.025 -0.004 -3.514", "Ni -2.025 0.004 3.514", "Ni 2.025 -0.004 -3.514", "Ni 2.025 0.004 3.514"]}, "run_times": ["r²SCAN relaxation of the perfect crystal, in the DFT code (2 atoms): 16 s on 8 vCPUs (AMD EPYC).", "a search of a boundary's structures on the learned potential PET-MAD (42 atoms): 54 s on 16 vCPUs (AMD EPYC).", "r²SCAN relaxation of a fault, with single points of it and of the perfect crystal, in the DFT code (42 atoms): 952 s on 16 vCPUs (AMD EPYC).", "a search of a guest's sites and forms on the learned potential PET-MAD (168 atoms): 62 s on 16 vCPUs (AMD EPYC).", "r²SCAN runs of the wide cell without a guest, in the DFT code, 2 runs (168 atoms): 708 to 805 s each on 16 vCPUs (AMD EPYC 9755, Intel Xeon 6975P-C).", "r²SCAN relaxation and single point of a guest at one site, in the DFT code, 5 runs (168 atoms): 1,249 to 2,951 s each on 32 vCPUs (AMD EPYC 9755, Intel Xeon).", "PBEsol search for the perfect crystal's volume, in the DFT code (2 atoms): 5 s on 8 vCPUs (AMD EPYC).", "PBEsol single points on r²SCAN's structures, in the DFT code, 3 runs (168 atoms): 663 to 1,562 s each on 16 vCPUs (AMD EPYC 9755, Intel Xeon 6975P-C, Intel Xeon Platinum 8488C).", "RPBE search for the perfect crystal's volume, in the DFT code (2 atoms): 7 s on 8 vCPUs (AMD EPYC).", "RPBE single points on r²SCAN's structures, in the DFT code (168 atoms): 1,490 s on 16 vCPUs (AMD EPYC 9755).", "RPBE single points on r²SCAN's structures, in the DFT code, 2 runs (168 atoms): 29 s each on one H100."]}